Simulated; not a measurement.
{"subject": "a clean grain boundary", "material": "IrAl (CsCl type)", "boundary": "Σ3 (11-1)/(-1-15)[1-10] asymmetric tilt boundary", "method": "Plane-wave PAW DFT in our DFT code, at 0 K, without vibrations or spin–orbit coupling. The cell is a periodic bicrystal of 204 atoms, with two equivalent boundaries about 15 Å apart. r²SCAN relaxed its atoms (to 0.01 eV/Å, from a shaken start in place of the program's test for saddles) and its third vector, with the other two held at r²SCAN's bulk lattice. The boundary's energy is the bicrystal's excess over the perfect crystal, on the same k-points in the plane. The work of separation is the energy to part one boundary into two faces in the same repeat, so it has no plastic work and no larger reconstruction. The faces are as the cut leaves them, and may keep part of the boundary. r²SCAN relaxed the faces on a coarser mesh, and their energy is on the bicrystal's. The values in PBEsol and RPBE are single points on r²SCAN's structures, scaled evenly to each method's own bulk volume. The bicrystal's mesh has 36 k-points, a Gaussian smearing of 0.15 eV is extrapolated to none, and the smooth cutoff's middle is 570 eV in r²SCAN, 450 eV in PBEsol and 450 eV in RPBE. The search for lower electronic states was on for these energies.", "search": "Potentials only proposed the structures. 2,385 trials, many with annealing, varied the grains' slide and the boundary's number of atoms, in repeats of up to 2 coincidence cells, at the crystal's own composition. Most ran on the learned potential NEP89, and the learned potential PET-MAD ranked the best. The first two searches, which were independent, ended on the same energy. r²SCAN relaxed 6 candidates, and this is the lowest that ended soundly, or the simplest within 0.003 J/m² plus 0.7% of it. The cut is the weakest that the potential found among 125 flat and wavy ones, with the two weakest compared in r²SCAN.", "lab_check": "Our energies of conducting compounds' boundaries have no lab check, as we found no usable measurement.", "our_tests": "These are of samples from all our crystals. Of 62 boundaries searched again, about three times as long and from other seeds, 4 fell by 3 to 5% in energy and no other by over 1%. In 30, grains 1.7 times as thick changed the energy by 1.3% on average (at most 6.5%), and the excess volume by 0.03 Å (10% of its mean). Relaxing 13 again, with no symmetry and the program's own tolerances and test for saddles, left 12 within 0.5%, while one grain of the other transformed. On six, VASP's r²SCAN was within 3% of our DFT code's in the work of separation, and in the energy within 4%, or 0.003 J/m² for a twin of 0.02.", "doubts": ["Its work of separation is an upper bound, as a larger repeat or a further search may find a weaker cut."], "geometry": {"disorientation_deg": 60.0, "lower_grain's_directions": {"x": "[1-10]", "y": "[-1-1-2]"}, "r²SCAN_lattice_constants_A": [2.994, 2.994, 2.994], "in_series": ["the misorientation of the (111) twin, on other planes through [1-10], at 70.5° (the plane's inclination to (111))"]}, "boundary_energy_J_m2": {"r²SCAN": 0.844, "PBEsol": 0.829, "RPBE": 0.718}, "work_of_separation_J_m2": {"r²SCAN": 4.27, "PBEsol": 4.45, "RPBE": 3.55}, "agreement": "The methods agree on the sign of the boundary's energy, and span 15% of r²SCAN's value. The methods agree on the sign of the work of separation, and span 21% of r²SCAN's value.", "r²SCAN_form": {"about": "A bond joins unlike atoms within 3.24 Å, so any between like atoms go uncounted. An atom is disturbed if its nearest shells, of twelve or more atoms, lie, as a root mean square, over a tenth of the shortest bond from their places in either grain. A hole's radius is the distance from its middle to the nearest nucleus. Counts are for one boundary.", "excess_volume_A3_per_A2": 0.33, "repeat_in_coincidence_cells": 2, "repeat's_area_A2": 93.1, "the_boundary's_plane_is": "no mirror or glide plane", "disturbed_atoms_per_nm2": 37.6, "net_bonds_missing_per_nm2": 17.2, "bonds_cut_in_separation_per_nm2": 25.8, "shortest_distances_A": {"bicrystal": {"Al–Al": 2.65, "Al–Ir": 2.47, "Ir–Ir": 2.69}, "bulk": {"Al–Al": 2.99, "Al–Ir": 2.59, "Ir–Ir": 2.99}}, "roomiest_hole's_radius_A": {"bicrystal": 2.14, "bulk": 1.67}}, "r²SCAN_sites": {"about": "The 12 most disturbed of the boundary's unlike sites, and then the bulk's.", "columns": ["element", "height_over_the_boundary_A", "in_each_repeat", "bonds", "shortest_bond_A", "mean_bond_A", "voronoi_volume_A3", "bader_charge_e"], "rows": [["Al", -0.65, 1, 8, 2.53, 2.63, 14.3, 2.27], ["Al", -0.64, 1, 8, 2.57, 2.63, 14.4, 2.26], ["Ir", 0.19, 1, 8, 2.59, 2.63, 14.1, -2.66], ["Ir", 0.19, 1, 8, 2.58, 2.63, 14.1, -2.65], ["Al", 0.99, 1, 7, 2.53, 2.63, 14.6, 2.25], ["Al", 1.01, 1, 7, 2.56, 2.61, 14.4, 2.24], ["Ir", -1.49, 1, 8, 2.5, 2.59, 14.0, -3.29], ["Al", -0.58, 1, 6, 2.52, 2.62, 15.7, 2.17], ["Al", -0.05, 1, 7, 2.48, 2.69, 15.5, 2.18], ["Ir", 0.06, 1, 6, 2.47, 2.67, 15.4, -1.6], ["Ir", -1.59, 1, 7, 2.51, 2.54, 13.7, -2.87], ["Al", 0.45, 1, 5, 2.58, 2.64, 15.6, 2.07], ["Ir", "bulk", null, 8, 2.59, 2.59, 13.4, -2.33], ["Al", "bulk", null, 8, 2.59, 2.59, 13.4, 2.33]]}, "r²SCAN_other_forms": [{"repeat_in_coincidence_cells": 2, "boundary_energy_J_m2": 0.848, "excess_volume_A3_per_A2": 0.33}, {"repeat_in_coincidence_cells": 2, "boundary_energy_J_m2": 0.863, "excess_volume_A3_per_A2": 0.32}], "r²SCAN_structure": {"about": "The relaxed bicrystal, in Cartesian Å. One boundary lies at z = 15.02, and the other at about 2.", "cell": [[8.467, 0.0, 0.0], [-2.117, 10.999, 0.0], [0.087, 3.488, 30.046]], "atoms": ["Ir 5.24 6.18 0.21", "Ir 1.00 6.17 0.21", "Al 3.10 1.73 0.56", "Al 7.45 1.78 0.58", "Ir -1.10 8.25 0.69", "Ir 3.14 8.21 0.71", "Al 5.12 3.68 1.12", "Ir 1.04 10.28 1.38", "Ir 5.26 10.31 1.39", "Ir 1.10 3.12 1.51", "Al 3.07 5.53 1.62", "Al 7.50 4.47 2.15", "Al 5.28 7.84 2.21", "Al 1.03 7.84 2.22", "Al 5.29 0.69 2.30", "Al 1.06 0.67 2.33", "Ir 5.26 5.42 3.06", "Ir 3.21 1.83 3.13", "Ir 7.40 1.85 3.14", "Ir 1.10 5.49 3.16", "Ir -1.07 9.19 3.21", "Ir 3.17 9.21 3.21", "Al -1.07 6.70 3.85", "Al 5.28 3.06 3.89", "Al 1.05 10.42 3.97", "Al 5.29 10.41 3.97", "Al 1.09 3.06 3.98", "Al 3.18 6.73 4.00", "Ir 7.40 4.27 4.84", "Ir 5.29 7.94 4.84", "Ir 1.05 7.95 4.86", "Ir 3.19 4.26 4.88", "Ir 5.30 0.63 4.89", "Ir 1.06 0.62 4.92", "Al 5.29 5.49 5.65", "Al 1.06 5.49 5.68", "Al 3.18 1.84 5.70", "Al 7.41 1.85 5.71", "Al -1.06 9.16 5.71", "Al 3.17 9.17 5.71", "Ir -1.06 6.71 6.55", "Ir 3.18 6.72 6.58", "Ir 5.30 3.06 6.59", "Ir 1.07 10.39 6.59", "Ir 1.05 3.06 6.59", "Ir 5.28 10.39 6.59", "Al 3.18 4.28 7.41", "Al 5.29 7.94 7.42", "Al 1.06 7.94 7.43", "Al 7.41 4.28 7.43", "Al 3.17 11.62 7.44", "Al -1.06 11.61 7.45", "Ir -1.06 9.16 8.28", "Ir 5.29 5.50 8.29", "Ir 3.18 9.16 8.30", "Ir 3.17 1.84 8.30", "Ir 1.06 5.50 8.30", "Ir 7.41 1.84 8.31", "Al 5.29 10.38 9.15", "Al 1.06 10.38 9.15", "Al -1.06 6.71 9.16", "Al 5.29 3.06 9.17", "Al 1.06 3.06 9.17", "Al 3.17 6.72 9.19", "Ir -1.05 11.61 10.00", "Ir 5.30 7.94 10.00", "Ir 3.17 11.61 10.00", "Ir 1.05 7.94 10.01", "Ir 3.17 4.28 10.01", "Ir 7.41 4.29 10.04", "Al 7.41 1.84 10.88", "Al 3.18 1.83 10.88", "Al -1.06 9.15 10.89", "Al 3.17 9.16 10.89", "Al 5.29 5.51 10.91", "Al 1.06 5.51 10.94", "Ir 5.29 10.38 11.68", "Ir 1.05 10.37 11.70", "Ir 3.16 6.74 11.72", "Ir 5.30 3.05 11.74", "Ir 7.42 6.73 11.75", "Ir 1.06 3.05 11.75", "Al 3.17 4.27 12.60", "Al 5.26 7.93 12.61", "Al -1.06 11.59 12.62", "Al 3.18 11.58 12.62", "Al 1.07 7.94 12.70", "Al 7.42 4.30 12.74", "Ir 3.18 1.79 13.39", "Ir 7.42 1.81 13.39", "Ir 5.26 5.51 13.43", "Ir -1.05 9.14 13.45", "Ir 3.14 9.17 13.46", "Ir 1.09 5.58 13.54", "Al 5.29 10.33 14.26", "Al 1.06 10.31 14.29", "Al 5.32 3.16 14.38", "Al 1.07 3.16 14.38", "Al 7.32 6.52 14.44", "Al 3.28 5.47 14.97", "Ir 5.25 7.87 15.09", "Ir -1.03 11.69 15.21", "Ir 3.19 11.72 15.21", "Al 1.23 7.32 15.47", "Ir 3.21 2.78 15.89", "Ir 7.45 2.75 15.90", "Al -1.10 9.22 16.02", "Al 3.25 9.27 16.03", "Ir 1.11 4.82 16.38", "Ir 5.35 4.83 16.38", "Al 1.09 11.37 16.71", "Al 5.32 11.36 16.73", "Ir 7.44 6.86 16.95", "Ir 3.28 6.90 17.00", "Al 5.33 2.41 17.24", "Al 1.10 2.38 17.24", "Ir 1.10 8.91 17.51", "Ir 5.32 8.89 17.64", "Al 7.46 4.44 17.76", "Al 3.23 4.45 17.78", "Ir -1.01 10.91 18.13", "Ir 3.21 10.93 18.14", "Al 1.10 6.46 18.35", "Al 5.37 6.44 18.37", "Ir 1.10 12.98 18.74", "Ir 5.33 12.98 18.75", "Al -1.00 8.46 18.96", "Al 3.20 8.49 18.99", "Ir 1.10 4.01 19.29", "Ir 5.34 4.01 19.30", "Al 1.10 10.51 19.55", "Al 5.33 10.52 19.56", "Ir 3.22 6.04 19.87", "Ir 7.46 6.03 19.88", "Al -1.02 12.55 20.13", "Al 3.22 12.56 20.13", "Ir 1.10 8.07 20.45", "Ir 5.34 8.07 20.46", "Al 3.22 3.60 20.72", "Al 7.46 3.60 20.72", "Ir -1.01 10.11 21.01", "Ir 3.21 10.11 21.02", "Al 5.34 5.63 21.29", "Al 1.11 5.63 21.29", "Ir 1.10 12.14 21.60", "Ir 5.34 12.14 21.60", "Al 7.45 7.65 21.87", "Al 3.22 7.65 21.87", "Ir 1.10 3.18 22.17", "Ir 5.34 3.18 22.17", "Al 5.34 9.69 22.45", "Al 1.10 9.69 22.45", "Ir 3.22 5.21 22.75", "Ir 7.45 5.21 22.75", "Al -1.01 11.73 23.03", "Al 3.22 11.73 23.03", "Ir 5.34 7.24 23.32", "Ir 1.10 7.24 23.32", "Al 3.22 2.76 23.61", "Al 7.45 2.76 23.61", "Ir -1.02 9.28 23.89", "Ir 3.22 9.28 23.89", "Al 1.10 4.80 24.19", "Al 5.34 4.80 24.19", "Ir 1.10 11.31 24.47", "Ir 5.34 11.31 24.47", "Al 7.45 6.83 24.77", "Al 3.22 6.83 24.77", "Ir -1.01 13.35 25.04", "Ir 3.22 13.35 25.04", "Al 5.33 8.86 25.35", "Al 1.10 8.86 25.35", "Ir 3.22 4.38 25.62", "Ir 7.45 4.38 25.63", "Al -1.02 10.89 25.92", "Al 3.22 10.89 25.92", "Ir 1.10 6.42 26.18", "Ir 5.34 6.42 26.19", "Al 1.10 12.93 26.51", "Al 5.34 12.93 26.51", "Ir 7.45 8.46 26.76", "Ir 3.22 8.45 26.77", "Al 1.10 3.97 27.08", "Al 5.34 3.98 27.09", "Ir 1.10 10.48 27.34", "Ir 5.34 10.47 27.35", "Al 3.24 6.00 27.64", "Al 7.44 6.02 27.68", "Ir -1.01 12.51 27.89", "Ir 3.22 12.50 27.90", "Al 1.07 8.05 28.27", "Al 5.34 8.03 28.29", "Ir 3.23 3.56 28.50", "Ir 7.45 3.57 28.51", "Al 3.21 10.04 28.86", "Al -1.02 10.05 28.88", "Ir 1.11 5.60 29.00", "Ir 5.33 5.58 29.13", "Al 5.34 12.11 29.40", "Al 1.11 12.08 29.40", "Ir 3.16 7.59 29.64", "Ir 7.47 7.62 29.69", "Al -1.00 14.12 29.91", "Al 3.23 14.12 29.93"]}, "run_times": ["search for the boundary's low forms, on the learned potential NEP89 (in LAMMPS) and the learned potential PET-MAD, 4 runs: 935 to 1,424 s each on 16 vCPUs (AMD EPYC).", "r²SCAN relaxation of the bulk, in our DFT code (2 atoms): 16 s on 16 vCPUs (AMD EPYC).", "r²SCAN relaxation of one form of the boundary, with single points of it and of the perfect crystal, in our DFT code, 3 runs (200 to 204 atoms): 571 to 1,191 s each on 32 vCPUs (AMD EPYC, Intel Xeon).", "r²SCAN relaxation of one form of the boundary, with single points of it and of the perfect crystal, in our DFT code, 3 runs (92 to 102 atoms): 377 to 693 s each on 16 vCPUs (AMD EPYC, Intel Xeon).", "r²SCAN single points of the bicrystal and the perfect crystal, in our DFT code, 3 runs (200 to 204 atoms): 3,266 to 3,533 s each on 32 vCPUs (AMD EPYC).", "search for the weakest cut, on the learned potential PET-MAD (204 atoms): 205 s on 16 vCPUs (AMD EPYC).", "r²SCAN relaxation and single point of the cleaved cell, in our DFT code, in which at least one calculation stopped for want of memory, 2 runs (204 atoms): 1,754 to 2,498 s each on 32 vCPUs (AMD EPYC).", "r²SCAN relaxation and single point of the cleaved cell, in our DFT code, 2 runs (204 atoms): 3,537 to 4,020 s each on 32 vCPUs (AMD EPYC, Intel Xeon).", "PBEsol relaxation of the bulk, in our DFT code (2 atoms): 14 s on 16 vCPUs (AMD EPYC).", "PBEsol single points of the bicrystal and the perfect crystal, in our DFT code (204 atoms): 1,303 s on 32 vCPUs (Intel Xeon).", "PBEsol single point of the cleaved cell, in our DFT code (204 atoms): 907 s on 32 vCPUs (AMD EPYC).", "RPBE relaxation of the bulk, in our DFT code (2 atoms): 12 s on 16 vCPUs (AMD EPYC).", "RPBE single points of the bicrystal and the perfect crystal, in our DFT code (204 atoms): 1,457 s on 32 vCPUs (AMD EPYC).", "RPBE single point of the cleaved cell, in our DFT code (204 atoms): 837 s on 32 vCPUs (AMD EPYC)."]}